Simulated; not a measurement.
{"formula": "Fr2KYF6", "space_group": "Fm-3m", "property": "effective masses", "method": {"name": "r²SCAN without spin–orbit coupling or phonons, as the bare bands' conductivity masses, averaged over each edge's carriers at 300 K", "program": "The DFT code and BoltzTraP2 26.3.1"}, "notes": ["The distance to the next band is the least at one k-point, among the states within 0.1 eV of the edge.", "Spin–orbit coupling on its heavy atoms can change the masses markedly.", "Coordinates of k are in the reciprocal axes of the conventional cell.", "The remaining notes are on the crystal's structure and ground state.", "Nearly all the compounds of Fr from which the hull is built are copies of like elements' compounds, so a missing competing phase is likelier than usual.", "The gap of a halide in r²SCAN is typically 25 to 35% too narrow, by our tests.", "With spin–orbit coupling a gap in r²SCAN is usually too narrow, so it needn't be nearer the real one than the gap without."], "caution": "Some of these results are doubtful; see the notes after them.", "values": {"electron_mass_mₑ": 0.43, "electron_density_of_states_mass_mₑ": 0.42, "effective_density_of_conduction_states_at_300_K_per_cm3": 6.9e+18, "conduction_bottom_at": "Γ", "distance_to_the_next_conduction_band_eV": 1.63, "hole_mass_mₑ": 20, "hole_density_of_states_mass_mₑ": 48, "effective_density_of_valence_states_at_300_K_per_cm3": 8.3e+21, "valence_top_at": "Γ", "distance_to_the_next_valence_band_eV": 0.0}, "structure": {"cell": {"a": 9.506}, "sites": [["Fr", "8c", 0.25, 0.25, 0.25], ["K", "4a", 0, 0, 0], ["Y", "4b", 0.5, 0.5, 0.5], ["F", "24e", 0.2716, 0, 0]], "relaxed_in": "r²SCAN", "starting_structure": "a guess, made by putting other elements into another crystal's structure, with its cell estimated from like compounds, by learned potentials and a fit to DFT's volumes"}, "ground_state": {"method": "r²SCAN", "program": "dft", "energy_above_hull_meV_per_atom": 0, "magnetic_order": "none"}, "notes_on_the_results": {"notes": ["Three bands meet at the valence top, to within 5 meV.", "HSE06 puts the valence top near k = (0.67, 0.67, 0), so the holes' masses may differ from these."], "on_the_method": {"known_error": "We have no test on bands as narrow as its holes', whose masses depend strongly on the functional, and whose real carriers often hop as small polarons, while in our tests the electrons' masses of 12 semiconductors were 8% off HSE06's."}}, "run_times": {"this_property": ["r²SCAN single point with band energies, 5 runs (10 atoms, 4×4×4 k-mesh): from 3 s (bands at 16 k-points) to 22 s (bands at 63 k-points) on 4 vCPUs, summing to 51 s.", "r²SCAN single point with band energies, 2 runs (10 atoms, 4×4×4 k-mesh, bands at 320 k-points): 10 s each on 16 vCPUs (AMD EPYC).", "BoltzTraP2, band interpolation and Boltzmann transport (10 atoms, 16 bands, 144 irreducible k-points): 15 s on 4 vCPUs (AMD EPYC).", "Together these used 9.7 vCPU-minutes."]}}